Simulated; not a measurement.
{"material": "Pmc2₁ AlInN₂(010) [wurtzite (10-10)] on R-3m SrZrN₂(10-14)", "family": "junctions of semiconductors and insulators", "design": {"substrate": "SrZrN2", "film": "AlInN2", "fit": 1}, "method": "One abrupt interface between two stoichiometric slabs in vacuum, at 0 K, with the film strained to the substrate. Indices are on the axes of each space group's standard setting. Each crystal was relaxed beforehand in r²SCAN+rVV10 in VASP. The learned potential PET-MAD ranked its faces and endings, and with D3 chose the arrangement, and but for magnetic metals and some other magnets set the film's thinning and inner displacements and each slab's far face, which DFT holds as they are. r²SCAN+rVV10 in our DFT code (PAW, 480 eV, dipole correction) relaxed up to 6 Å on each side of the interface, and the same atoms of each slab alone, for up to three pairs of endings. The values are those of the pair with the highest work of separation less the cost of its two cuts, which is the potential's less what the bare slabs gain in DFT. Band edges are those of the unstrained bulk crystals in HSE06, plus any spin–orbit shift from r²SCAN in VASP, lined up by the atoms' potentials in each slab's middle, and followed to the interface along any field there.", "check_against_measurements": {"summary": "The valence offsets were compared with published measurements on 103 pairs, whatever face was measured, and the conduction offsets on 40, many of them derived from measured gaps. They were 0.91 and 0.93 eV off (root mean square). Half of the valence offsets were within 0.38 eV, but 19 missed by over 1 eV, and the worst by 3.9 eV. Sorted afterwards, those with a face that is said to be made neutral by a partly filled plane, or with a warning of a field, did no better than predicting no change, and those with a gap of over 6 eV were about 1.2 eV off. The work and the dipole are unchecked. About a fifth of the library was added after this comparison: most of its magnets, ordered alloys and semimetals, every crystal of over 24 atoms, and those with Pr, Nd or a noble gas.", "properties": {"valence offset": {"bar": "missed, with a mean error in a change of 0.92 eV, against a bar of 0.35 and 1.76 for predicting no change", "least_change_taken_as_resolved": "0.95 eV"}, "conduction offset": {"bar": "missed, with a mean error in a change of 0.70 eV, against a bar of 0.35 and 1.42 for predicting no change", "least_change_taken_as_resolved": "0.95 eV"}}}, "known_limit": "Our DFT code often warns that a k-mesh, which is shifted off Γ, lacks the crystal's symmetry. For 107 bulk crystals with that warning, the HSE06 gaps were within 0.1 eV of VASP's. Its effect on the slabs is untested.", "warnings": ["Under this face, AlInN₂'s ordered cell has planes with unlike shares of In and Al, where a random alloy's are alike. So its bare levels and the values belong to this ordering and ending, and needn't be the alloy's.", "AlInN₂ is a small ordered cell, which stands for a crystal whose mixed atoms are usually disordered. Its gap and band edges may differ from a random one's by a few tenths of an eV.", "Nothing tests how far the two crystals would react in time, or whether this interface could be grown. Other faces, endings or oxygen contents can give very different values."], "substrate": {"formula": "SrZrN2", "space_group": "R-3m", "lattice_lengths_A": [3.37, 3.37, 17.731], "face": "(10-14)", "cells_in_the_ending": 1, "outer_planes_before_relaxing": "SrZrN, N at 0.3 Å, SrZrN at 2.5 Å, N at 2.8 Å", "on_the_relaxed_bare_face": "each element's outermost atom lies at a depth of 0.0 Å for Sr, 0.2 Å for N and 0.4 Å for Zr", "hse06_gap_eV": 1.15, "r2scan_rvv10_gap_without_spin_orbit_coupling_eV": 0.6, "spin_orbit_coupling_included": true, "bare_ionisation_energy_eV": 3.49, "bare_electron_affinity_eV": 2.35}, "film": {"formula": "AlInN2", "space_group": "Pmc2_1", "lattice_lengths_A": [3.288, 5.762, 5.368], "face": "(010)", "cells_in_the_ending": 1, "outer_planes_before_relaxing": "InN, AlN at 1.0 Å, AlN at 2.7 Å", "on_the_relaxed_bare_face": "each element's outermost atom lies at a depth of 0.0 Å for N, 0.1 Å for In and 0.7 Å for Al", "note": "The lattice lengths are the unstrained crystal's, and the bare levels the strained film's.", "hse06_gap_eV": 2.51, "r2scan_rvv10_gap_without_spin_orbit_coupling_eV": 1.75, "spin_orbit_coupling_included": true, "bare_ionisation_energy_eV": 5.99, "bare_electron_affinity_eV": 3.48}, "fit": "4 cells of AlInN₂(010) on 3 of SrZrN₂(10-14), with [100] along [1-210], in 71.5 Å² and 248 atoms; the film is strained by +2.5% and −1.1% in the plane and −0.4% along its normal", "values": {"valence_offset_eV": -0.59, "conduction_offset_eV": 0.78, "work_of_separation_J_per_m2": 1.29, "shortest_distance_across_A": 2.28, "interface_dipole_eV": 1.91, "alignment": "straddling (type I), with the lower conduction edge in SrZrN₂ and the higher valence edge in SrZrN₂"}, "standard_errors": {}, "definitions": {"valence_offset_eV": "The film's valence edge less the substrate's.", "conduction_offset_eV": "The film's conduction edge less the substrate's.", "work_of_separation_J_per_m2": "The energy to part the interface into two relaxed slabs, with the film still strained.", "shortest_distance_across_A": "The shortest distance between an atom of the substrate and one of the film.", "interface_dipole_eV": "How far joining raises the film's levels against the substrate's, from where a common vacuum level puts them."}, "search": ["the learned potential PET-MAD, with D3's dispersion, relaxed 32 placings, and has a work of separation of 1.25 J/m² for this one", "SrZrN₂ ends, before relaxing and in one cell of its face, in SrZrN, N at 0.3 Å, SrZrN at 2.5 Å, N at 2.8 Å", "AlInN₂ ends, before relaxing and in one cell of its face, in InN, AlN at 1.0 Å, AlN at 2.7 Å", "AlInN₂'s indices are on its ordered cell's axes, and its (010) is the (10-10) face of its parent wurtzite"], "other_endings": [], "bonding": "shortest distance across 2.28 Å (In–N, the film's atom first); contacts within 1.17 times their covalent radii and 0.7 Å of both atoms' shortest: In–N 2.8 per nm² at 2.28–2.32 Å, N–Sr 7.0 per nm² at 2.69–3.08 Å, N–Zr 1.4 per nm² at 2.86 Å, Al–Sr 4.2 per nm² at 3.01–3.26 Å, In–Sr 2.8 per nm² at 3.12–3.23 Å", "structure": {"cell_A": [[3.37, 0.0, 0.0], [0.0, 21.228, 0.0], [0.0, 0.0, 60.48]], "symbols": "N Sr Zr N N Sr Zr N N Sr Zr N N Sr Zr N N Sr Zr N N Sr Zr N N Sr Zr N N Sr Zr N N Sr Zr N N Sr Zr N N Sr Zr N N Sr Zr N N Sr Zr N N Sr Zr N N Sr Zr N N Sr Zr N N Sr Zr N N Sr Zr N N Sr Zr N N Sr Zr N N Sr Zr N N Sr Zr N N Sr Zr N N Sr Zr N N Sr Zr N N Sr Zr N N Sr Zr N N Sr Zr N N Sr Zr N N Sr Zr N In N Al N N Al N In In N Al N N Al N In In N Al N N Al N In In N Al N N Al N In In N Al N N Al N In In N Al N N Al N In In N Al N N Al N In In N Al N N Al N In In N Al N N Al N In In N Al N N Al N In In N Al N N Al N In In N Al N N Al N In In N Al N N Al N In In N Al N N Al N In In N Al N N Al N In In N Al N N Al N In", "substrate_atoms": 120, "positions_from_the_learned_potential_A": [[3.36, 1.75, 7.76], [1.68, 6.74, 7.54], [1.69, 3.19, 7.97], [3.36, 4.77, 7.98], [1.68, 3.31, 10.05], [0.0, 1.27, 10.21], [3.37, 4.92, 10.17], [1.68, 6.38, 10.33], [3.37, 4.93, 12.46], [1.68, 2.92, 12.62], [1.68, 6.46, 12.62], [3.37, 0.91, 12.78], [1.68, 6.54, 14.9], [3.37, 4.52, 15.06], [3.37, 0.99, 15.06], [1.68, 2.51, 15.22], [3.37, 1.07, 17.34], [1.68, 6.13, 17.5], [1.68, 2.59, 17.5], [3.37, 4.11, 17.66], [1.68, 2.67, 19.77], [3.37, 0.66, 19.94], [3.37, 4.2, 19.94], [1.68, 5.72, 20.1], [3.37, 4.28, 22.21], [1.68, 2.26, 22.37], [1.68, 5.8, 22.37], [3.37, 0.25, 22.53], [1.68, 5.88, 24.65], [3.37, 3.87, 24.81], [3.37, 0.33, 24.81], [1.68, 1.85, 24.97], [0.0, 0.43, 27.05], [1.68, 5.55, 27.29], [1.67, 1.86, 27.17], [3.36, 3.55, 27.32], [1.65, 2.09, 29.25], [3.28, 0.38, 30.09], [3.36, 3.51, 29.38], [1.63, 4.94, 29.86], [3.36, 8.83, 7.76], [1.68, 13.81, 7.54], [1.69, 10.27, 7.97], [3.36, 11.84, 7.98], [1.68, 10.39, 10.05], [0.0, 8.35, 10.21], [3.37, 12.0, 10.17], [1.68, 13.45, 10.33], [3.37, 12.01, 12.46], [1.68, 10.0, 12.62], [1.68, 13.53, 12.62], [3.37, 7.98, 12.78], [1.68, 13.61, 14.9], [3.37, 11.6, 15.06], [3.37, 8.06, 15.06], [1.68, 9.59, 15.22], [3.37, 8.14, 17.34], [1.68, 13.2, 17.5], [1.68, 9.67, 17.5], [3.37, 11.19, 17.66], [1.68, 9.75, 19.77], [3.37, 7.73, 19.94], [3.37, 11.27, 19.94], [1.68, 12.8, 20.1], [3.37, 11.35, 22.21], [1.68, 9.34, 22.37], [1.68, 12.88, 22.37], [3.37, 7.32, 22.53], [1.68, 12.96, 24.65], [3.37, 10.94, 24.81], [3.37, 7.4, 24.81], [1.68, 8.93, 24.97], [3.36, 7.46, 27.05], [1.7, 12.59, 27.18], [1.67, 8.91, 27.22], [3.36, 10.47, 27.3], [1.66, 9.08, 29.46], [3.31, 7.11, 30.14], [3.35, 10.61, 29.36], [1.66, 11.97, 29.49], [3.36, 15.9, 7.76], [1.68, 20.89, 7.54], [1.69, 17.34, 7.97], [3.36, 18.92, 7.98], [1.68, 17.46, 10.05], [0.0, 15.43, 10.21], [3.37, 19.07, 10.17], [1.68, 20.53, 10.33], [3.37, 19.09, 12.46], [1.68, 17.07, 12.62], [1.68, 20.61, 12.62], [3.37, 15.06, 12.78], [1.68, 20.69, 14.9], [3.37, 18.68, 15.06], [3.37, 15.14, 15.06], [1.68, 16.66, 15.22], [3.37, 15.22, 17.34], [1.68, 20.28, 17.5], [1.68, 16.74, 17.5], [3.37, 18.27, 17.66], [1.68, 16.82, 19.77], [3.37, 14.81, 19.94], [3.37, 18.35, 19.94], [1.68, 19.87, 20.1], [3.37, 18.43, 22.21], [1.68, 16.41, 22.37], [1.68, 19.95, 22.37], [3.37, 14.4, 22.53], [1.68, 20.03, 24.65], [3.37, 18.02, 24.81], [3.37, 14.48, 24.81], [1.68, 16.0, 24.97], [0.04, 14.58, 27.14], [1.77, 19.68, 27.44], [1.66, 16.02, 27.4], [0.14, 17.63, 27.64], [1.71, 16.15, 29.68], [3.31, 13.87, 30.05], [0.26, 17.69, 29.81], [1.43, 19.5, 29.93], [1.52, 12.18, 52.82], [1.52, 10.14, 52.94], [3.21, 9.68, 52.19], [3.2, 7.81, 51.98], [3.2, 10.46, 50.42], [3.2, 12.33, 50.23], [1.52, 7.53, 49.44], [1.52, 9.71, 49.36], [1.52, 12.35, 47.34], [1.52, 10.17, 47.24], [3.2, 9.67, 46.4], [3.2, 7.79, 46.26], [3.2, 10.44, 44.69], [3.2, 12.32, 44.56], [1.52, 7.52, 43.72], [1.52, 9.7, 43.62], [1.52, 12.35, 41.6], [1.52, 10.17, 41.5], [3.2, 9.67, 40.66], [3.2, 7.79, 40.53], [3.2, 10.44, 38.95], [3.2, 12.32, 38.82], [1.52, 7.52, 37.98], [1.52, 9.7, 37.88], [1.52, 12.33, 35.88], [1.54, 10.18, 35.72], [3.22, 9.71, 34.89], [3.22, 7.83, 34.82], [3.23, 10.57, 33.08], [3.21, 12.54, 33.02], [1.54, 7.48, 32.26], [1.56, 9.61, 32.13], [1.52, 17.49, 52.82], [1.52, 15.45, 52.94], [3.21, 14.99, 52.19], [3.2, 13.11, 51.98], [3.2, 15.77, 50.42], [3.2, 17.63, 50.23], [1.52, 12.84, 49.44], [1.52, 15.02, 49.36], [1.52, 17.66, 47.34], [1.52, 15.48, 47.24], [3.2, 14.98, 46.4], [3.2, 13.1, 46.26], [3.2, 15.75, 44.69], [3.2, 17.63, 44.56], [1.52, 12.82, 43.72], [1.52, 15.0, 43.62], [1.52, 17.66, 41.6], [1.52, 15.48, 41.5], [3.2, 14.98, 40.66], [3.2, 13.1, 40.53], [3.2, 15.75, 38.95], [3.2, 17.63, 38.82], [1.52, 12.82, 37.98], [1.52, 15.0, 37.88], [1.49, 17.65, 35.91], [1.51, 15.47, 35.82], [3.2, 14.92, 35.06], [3.2, 13.07, 34.83], [3.19, 15.77, 33.43], [3.16, 17.59, 33.26], [1.52, 13.18, 32.21], [1.51, 15.32, 32.34], [1.52, 1.57, 52.82], [1.52, 20.75, 52.94], [3.21, 20.3, 52.19], [3.2, 18.42, 51.98], [3.2, 21.07, 50.42], [3.2, 1.71, 50.23], [1.52, 18.14, 49.44], [1.52, 20.33, 49.36], [1.52, 1.74, 47.34], [1.52, 20.78, 47.24], [3.2, 20.28, 46.4], [3.2, 18.4, 46.26], [3.2, 21.06, 44.69], [3.2, 1.71, 44.56], [1.52, 18.13, 43.72], [1.52, 20.31, 43.62], [1.52, 1.74, 41.6], [1.52, 20.78, 41.5], [3.2, 20.28, 40.66], [3.2, 18.4, 40.53], [3.2, 21.06, 38.95], [3.2, 1.71, 38.82], [1.52, 18.13, 37.98], [1.52, 20.31, 37.88], [1.5, 1.75, 35.87], [1.5, 20.81, 35.73], [3.19, 20.31, 34.91], [3.17, 18.44, 34.88], [3.19, 20.93, 33.06], [3.18, 1.68, 33.06], [1.46, 17.81, 32.36], [1.51, 19.92, 32.18], [1.52, 6.88, 52.82], [1.52, 4.83, 52.94], [3.21, 4.38, 52.19], [3.2, 2.5, 51.98], [3.2, 5.15, 50.42], [3.2, 7.02, 50.23], [1.52, 2.22, 49.44], [1.52, 4.41, 49.36], [1.52, 7.04, 47.34], [1.52, 4.86, 47.24], [3.2, 4.36, 46.4], [3.2, 2.48, 46.26], [3.2, 5.14, 44.69], [3.2, 7.02, 44.56], [1.52, 2.21, 43.72], [1.52, 4.39, 43.62], [1.52, 7.04, 41.6], [1.52, 4.86, 41.5], [3.2, 4.36, 40.66], [3.2, 2.48, 40.53], [3.2, 5.14, 38.95], [3.2, 7.02, 38.82], [1.52, 2.21, 37.98], [1.52, 4.39, 37.88], [1.53, 7.05, 35.88], [1.53, 4.86, 35.75], [3.21, 4.33, 34.91], [3.19, 2.45, 34.79], [3.23, 5.12, 33.17], [3.23, 7.0, 33.16], [1.49, 2.13, 32.26], [1.55, 4.31, 32.12]], "relaxed_positions_A": [[3.36, 1.75, 7.76], [1.68, 6.74, 7.54], [1.69, 3.19, 7.97], [3.36, 4.77, 7.98], [1.68, 3.31, 10.05], [0.0, 1.27, 10.21], [3.37, 4.92, 10.17], [1.68, 6.38, 10.33], [3.37, 4.93, 12.46], [1.68, 2.92, 12.62], [1.68, 6.46, 12.62], [3.37, 0.91, 12.78], [1.68, 6.54, 14.9], [3.37, 4.52, 15.06], [3.37, 0.99, 15.06], [1.68, 2.51, 15.22], [3.37, 1.07, 17.34], [1.68, 6.13, 17.5], [1.68, 2.59, 17.5], [3.37, 4.11, 17.66], [1.68, 2.67, 19.77], [3.37, 0.66, 19.94], [3.37, 4.2, 19.94], [1.68, 5.72, 20.1], [3.37, 4.28, 22.21], [1.68, 2.26, 22.37], [1.68, 5.8, 22.37], [3.37, 0.25, 22.53], [1.68, 5.88, 24.65], [3.37, 3.87, 24.81], [3.37, 0.33, 24.81], [1.68, 1.85, 24.97], [-0.0, 0.43, 27.05], [1.67, 5.55, 27.3], [1.67, 1.85, 27.17], [3.36, 3.55, 27.33], [1.65, 2.09, 29.25], [3.28, 0.38, 30.06], [3.35, 3.51, 29.37], [1.63, 4.94, 29.87], [3.36, 8.83, 7.76], [1.68, 13.81, 7.54], [1.69, 10.27, 7.97], [3.36, 11.84, 7.98], [1.68, 10.39, 10.05], [0.0, 8.35, 10.21], [3.37, 12.0, 10.17], [1.68, 13.45, 10.33], [3.37, 12.01, 12.46], [1.68, 10.0, 12.62], [1.68, 13.53, 12.62], [3.37, 7.98, 12.78], [1.68, 13.61, 14.9], [3.37, 11.6, 15.06], [3.37, 8.06, 15.06], [1.68, 9.59, 15.22], [3.37, 8.14, 17.34], [1.68, 13.2, 17.5], [1.68, 9.67, 17.5], [3.37, 11.19, 17.66], [1.68, 9.75, 19.77], [3.37, 7.73, 19.94], [3.37, 11.27, 19.94], [1.68, 12.8, 20.1], [3.37, 11.35, 22.21], [1.68, 9.34, 22.37], [1.68, 12.88, 22.37], [3.37, 7.32, 22.53], [1.68, 12.96, 24.65], [3.37, 10.94, 24.81], [3.37, 7.4, 24.81], [1.68, 8.93, 24.97], [3.36, 7.48, 27.07], [1.69, 12.6, 27.18], [1.67, 8.91, 27.22], [3.36, 10.48, 27.3], [1.65, 9.1, 29.52], [3.31, 7.1, 30.14], [3.35, 10.63, 29.36], [1.66, 11.97, 29.48], [3.36, 15.9, 7.76], [1.68, 20.89, 7.54], [1.69, 17.34, 7.97], [3.36, 18.92, 7.98], [1.68, 17.46, 10.05], [0.0, 15.43, 10.21], [3.37, 19.07, 10.17], [1.68, 20.53, 10.33], [3.37, 19.09, 12.46], [1.68, 17.07, 12.62], [1.68, 20.61, 12.62], [3.37, 15.06, 12.78], [1.68, 20.69, 14.9], [3.37, 18.68, 15.06], [3.37, 15.14, 15.06], [1.68, 16.66, 15.22], [3.37, 15.22, 17.34], [1.68, 20.28, 17.5], [1.68, 16.74, 17.5], [3.37, 18.27, 17.66], [1.68, 16.82, 19.77], [3.37, 14.81, 19.94], [3.37, 18.35, 19.94], [1.68, 19.87, 20.1], [3.37, 18.43, 22.21], [1.68, 16.41, 22.37], [1.68, 19.95, 22.37], [3.37, 14.4, 22.53], [1.68, 20.03, 24.65], [3.37, 18.02, 24.81], [3.37, 14.48, 24.81], [1.68, 16.0, 24.97], [0.04, 14.6, 27.15], [1.76, 19.69, 27.43], [1.66, 16.01, 27.39], [0.14, 17.62, 27.66], [1.72, 16.15, 29.72], [3.31, 13.87, 30.04], [0.25, 17.68, 29.8], [1.45, 19.5, 29.94], [1.52, 12.18, 52.82], [1.52, 10.13, 52.95], [3.2, 9.67, 52.19], [3.2, 7.8, 51.98], [3.2, 10.45, 50.42], [3.2, 12.32, 50.23], [1.52, 7.52, 49.44], [1.51, 9.71, 49.36], [1.51, 12.34, 47.34], [1.51, 10.16, 47.24], [3.2, 9.66, 46.4], [3.2, 7.78, 46.27], [3.2, 10.44, 44.69], [3.2, 12.31, 44.56], [1.51, 7.51, 43.72], [1.51, 9.69, 43.62], [1.51, 12.34, 41.6], [1.51, 10.16, 41.5], [3.2, 9.66, 40.66], [3.2, 7.78, 40.53], [3.2, 10.44, 38.96], [3.2, 12.31, 38.82], [1.51, 7.51, 37.98], [1.51, 9.69, 37.88], [1.52, 12.32, 35.86], [1.54, 10.16, 35.71], [3.22, 9.71, 34.85], [3.22, 7.83, 34.82], [3.24, 10.55, 33.05], [3.21, 12.52, 32.99], [1.54, 7.46, 32.27], [1.57, 9.59, 32.09], [1.52, 17.48, 52.82], [1.52, 15.44, 52.95], [3.2, 14.98, 52.19], [3.2, 13.11, 51.98], [3.2, 15.76, 50.42], [3.2, 17.63, 50.23], [1.52, 12.83, 49.44], [1.51, 15.01, 49.36], [1.51, 17.65, 47.34], [1.51, 15.47, 47.24], [3.2, 14.97, 46.4], [3.2, 13.09, 46.27], [3.2, 15.74, 44.69], [3.2, 17.62, 44.56], [1.51, 12.82, 43.72], [1.51, 15.0, 43.62], [1.51, 17.65, 41.6], [1.51, 15.47, 41.5], [3.2, 14.97, 40.66], [3.2, 13.09, 40.53], [3.2, 15.74, 38.96], [3.2, 17.62, 38.82], [1.51, 12.82, 37.98], [1.51, 15.0, 37.88], [1.48, 17.64, 35.9], [1.51, 15.45, 35.81], [3.2, 14.91, 35.03], [3.2, 13.07, 34.81], [3.2, 15.77, 33.42], [3.15, 17.59, 33.26], [1.52, 13.17, 32.19], [1.52, 15.34, 32.3], [1.52, 1.56, 52.82], [1.52, 20.75, 52.95], [3.2, 20.29, 52.19], [3.2, 18.41, 51.98], [3.2, 21.07, 50.42], [3.2, 1.71, 50.23], [1.52, 18.14, 49.44], [1.51, 20.32, 49.36], [1.51, 1.73, 47.34], [1.51, 20.78, 47.24], [3.2, 20.28, 46.4], [3.2, 18.4, 46.27], [3.2, 21.05, 44.69], [3.2, 1.7, 44.56], [1.51, 18.12, 43.72], [1.51, 20.3, 43.62], [1.51, 1.73, 41.6], [1.51, 20.78, 41.5], [3.2, 20.28, 40.66], [3.2, 18.4, 40.53], [3.2, 21.05, 38.96], [3.2, 1.7, 38.82], [1.51, 18.12, 37.98], [1.51, 20.3, 37.88], [1.5, 1.75, 35.86], [1.49, 20.8, 35.74], [3.18, 20.31, 34.91], [3.17, 18.45, 34.9], [3.19, 20.94, 33.07], [3.17, 1.68, 33.04], [1.45, 17.82, 32.39], [1.51, 19.92, 32.17], [1.52, 6.87, 52.82], [1.52, 4.82, 52.95], [3.2, 4.37, 52.19], [3.2, 2.49, 51.98], [3.2, 5.14, 50.42], [3.2, 7.01, 50.23], [1.52, 2.21, 49.44], [1.51, 4.4, 49.36], [1.51, 7.03, 47.34], [1.51, 4.85, 47.24], [3.2, 4.35, 46.4], [3.2, 2.47, 46.27], [3.2, 5.13, 44.69], [3.2, 7.01, 44.56], [1.51, 2.2, 43.72], [1.51, 4.38, 43.62], [1.51, 7.03, 41.6], [1.51, 4.85, 41.5], [3.2, 4.35, 40.66], [3.2, 2.47, 40.53], [3.2, 5.13, 38.96], [3.2, 7.01, 38.82], [1.51, 2.2, 37.98], [1.51, 4.38, 37.88], [1.53, 7.04, 35.86], [1.52, 4.85, 35.75], [3.21, 4.33, 34.89], [3.18, 2.45, 34.79], [3.23, 5.11, 33.18], [3.22, 6.99, 33.15], [1.48, 2.12, 32.25], [1.55, 4.31, 32.1]], "largest_force_eV_per_A": 0.062}, "run_times": ["structure search with the learned potential PET-MAD and D3 (248 atoms): 779 s on 16 vCPUs (AMD EPYC).", "r²SCAN+rVV10 potentials and edges of a bulk crystal in our DFT code, 2 runs (4 to 8 atoms): 5 s each on 16 vCPUs (AMD EPYC).", "HSE06 band edges of a bulk crystal in our DFT code, 2 runs (4 to 8 atoms): 9 to 13 s each on 16 vCPUs (AMD EPYC).", "r²SCAN+rVV10 relaxation of a slab in our DFT code (248 atoms): 752 s on 60 vCPUs (Intel Xeon).", "r²SCAN+rVV10 single point of a slab in our DFT code (248 atoms): 284 s on 60 vCPUs (Intel Xeon).", "r²SCAN+rVV10 relaxation of a slab in our DFT code, 2 runs (120 to 128 atoms): 130 to 131 s each on 16 vCPUs (Intel Xeon).", "r²SCAN+rVV10 single point of a slab in our DFT code, 2 runs (120 to 128 atoms): 60 to 101 s each on 16 vCPUs (Intel Xeon)."]}